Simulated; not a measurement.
{"series": "Defects on a site of In in bixbyite In2O3, at the charge +1", "what_changes": "the guest", "about": "These values are gathered from the members' own records, and the series may have further members that aren't given here. A pair of members is compared in the methods that have both. The methods disagree on it if two put it in opposite orders, each by more than any stated margin, and it's otherwise too close to tell if one is within that margin. Signs are counted likewise. A percentage is null where the mean size is within the margin. Agreement between methods doesn't show that they're right.", "quantities": [{"quantity": "the relaxation volume with the Fermi level tied to the conduction band's edge, in Å³", "methods_and_checks": ["Plane-wave PAW DFT, from supercells' stresses, with each method on its own lattice. Against measurements, and as a share of their mean size, HSE06 missed the volumes of 12 dopants in Si, Ge, GaAs and diamond by 20% on average, the pressure shifts of 16 levels in Si, Ge, GaAs and InP by 19%, and the traceless dipoles of 6 defects in Si and diamond by 26%, with every clear sign right. Most of those levels' shifts are largely the band's own. No other host was checked, and so no oxide or nitride."], "members": [{"member": "Ag on a site of In", "HSE06": 3.7, "DD-r²SCAN": 3.4, "r²SCAN": 3.9}, {"member": "Al on a site of In", "HSE06": -4.1, "DD-r²SCAN": -3.5, "r²SCAN": -4.7}, {"member": "Bi on a site of In", "HSE06": 12.2, "DD-r²SCAN": 11.8, "r²SCAN": 12.2}, {"member": "Co on a site of In", "HSE06": -6.0, "DD-r²SCAN": -5.9, "r²SCAN": -6.4}, {"member": "Cr on a site of In", "HSE06": -4.3, "DD-r²SCAN": -4.2, "r²SCAN": -4.5}, {"member": "Cu on a site of In", "HSE06": -0.5, "DD-r²SCAN": -0.8, "HSEsol": -1.3}, {"member": "Fe on a site of In", "HSE06": -1.8, "DD-r²SCAN": -1.8, "r²SCAN": -2.4}, {"member": "Ga on a site of In", "HSE06": -0.3, "DD-r²SCAN": -0.3, "HSEsol": -0.9}, {"member": "Ge on a site of In", "HSE06": -4.5, "DD-r²SCAN": -4.7, "r²SCAN": -4.8}, {"member": "Hf on a site of In", "HSE06": 4.8, "DD-r²SCAN": 4.9, "r²SCAN": 4.3}, {"member": "Hg on a site of In", "HSE06": 9.7, "DD-r²SCAN": 9.2, "r²SCAN": 9.3}, {"member": "Ir on a site of In", "HSE06": 0.3, "DD-r²SCAN": 0.4, "r²SCAN": 0.4}, {"member": "Mn on a site of In", "HSE06": -4.7, "DD-r²SCAN": -4.7, "r²SCAN": -5.1}, {"member": "Mo on a site of In", "HSE06": 1.8, "DD-r²SCAN": 2.0, "r²SCAN": 1.7}, {"member": "Ni on a site of In", "HSE06": -6.6, "DD-r²SCAN": -6.8, "r²SCAN": -6.7}, {"member": "Os on a site of In", "HSE06": 0.9, "DD-r²SCAN": 1.0, "r²SCAN": 0.8}, {"member": "Pb on a site of In", "HSE06": 8.7, "DD-r²SCAN": 8.3, "r²SCAN": 8.9}, {"member": "Pd on a site of In", "HSE06": -0.7, "DD-r²SCAN": -0.7, "r²SCAN": -0.4}, {"member": "Pt on a site of In", "HSE06": 0.2, "DD-r²SCAN": 0.3, "r²SCAN": 0.4}, {"member": "Re on a site of In", "HSE06": 1.8, "DD-r²SCAN": 1.9, "r²SCAN": 1.7}, {"member": "Rh on a site of In", "HSE06": -0.8, "DD-r²SCAN": -0.7, "r²SCAN": -0.7}, {"member": "Ru on a site of In", "HSE06": -0.1, "DD-r²SCAN": 0.0, "r²SCAN": -0.1}, {"member": "Sc on a site of In", "HSE06": 5.4, "DD-r²SCAN": 5.7, "HSEsol": 4.8}, {"member": "Si on a site of In", "HSE06": -9.8, "DD-r²SCAN": -9.8, "r²SCAN": -10.3}, {"member": "Sn on a site of In", "HSE06": 4.0, "DD-r²SCAN": 3.7, "r²SCAN": 3.7}, {"member": "Tc on a site of In", "HSE06": 0.9, "DD-r²SCAN": 1.1, "r²SCAN": 0.9}, {"member": "Ti on a site of In", "HSE06": -1.8, "DD-r²SCAN": -1.7, "r²SCAN": -2.0}, {"member": "Y on a site of In", "HSE06": 12.0, "DD-r²SCAN": 12.7, "HSEsol": 11.5}, {"member": "Zr on a site of In", "HSE06": 5.3, "DD-r²SCAN": 5.5, "r²SCAN": 5.1}, {"member": "vanadium on a site of In", "HSE06": -2.9, "DD-r²SCAN": -2.8, "r²SCAN": -3.1}], "agreement": {"margin": 0.7, "all methods": {"on_each_member's_sign": {"agree": 23, "disagree": 0, "too_close_to_tell": 7}, "on_each_pair's_order": {"agree": 395, "disagree": 0, "too_close_to_tell": 40}}, "DD-r²SCAN against HSE06": {"on_each_member's_sign": {"agree": 23, "disagree": 0, "too_close_to_tell": 7}, "on_each_pair's_order": {"agree": 399, "disagree": 0, "too_close_to_tell": 36}, "mean_difference": 0.0233, "mean_absolute_difference_as_percent_of_the_mean_size": 4.9, "mean_absolute_difference_in_changes_between_members_as_percent_of_their_mean_size": 4.7}, "r²SCAN against HSE06": {"on_each_member's_sign": {"agree": 21, "disagree": 0, "too_close_to_tell": 5}, "on_each_pair's_order": {"agree": 299, "disagree": 0, "too_close_to_tell": 26}, "mean_difference": -0.158, "mean_absolute_difference_as_percent_of_the_mean_size": 6.2, "mean_absolute_difference_in_changes_between_members_as_percent_of_their_mean_size": 5.1}, "HSEsol against HSE06": {"on_each_member's_sign": {"agree": 2, "disagree": 0, "too_close_to_tell": 2}, "on_each_pair's_order": {"agree": 5, "disagree": 0, "too_close_to_tell": 1}, "mean_difference": -0.625, "mean_absolute_difference_as_percent_of_the_mean_size": 13.7, "mean_absolute_difference_in_changes_between_members_as_percent_of_their_mean_size": 2.1}}}]}